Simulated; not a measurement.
{"material": "P6₃/m Nb₃Se₄(10-10) on Fm-3m CaTe(100)", "family": "metals on semiconductors and insulators", "design": {"substrate": "CaTe", "film": "Nb3Se4", "fit": 1}, "method": "One abrupt interface between two stoichiometric slabs in vacuum, at 0 K, with the film strained to the substrate. Each crystal was relaxed beforehand in r²SCAN+rVV10 in VASP. The learned potential PET-MAD ranked its faces and endings, and with D3 chose the arrangement, and but for a ferromagnet set the film's thinning and inner displacements and each slab's far face, which DFT holds as they are. r²SCAN+rVV10 in our DFT code (PAW, 480 eV, dipole correction) relaxed up to 6 Å on each side of the interface, and the same atoms of each slab alone, for up to three pairs of endings. The values are those of the pair with the highest work of separation less what its two cuts cost in the potential. Band edges are those of the unstrained bulk crystals in HSE06, plus any spin–orbit shift from r²SCAN in VASP, lined up by the atoms' potentials in each slab's middle, and followed to the interface along any field there.", "check_against_measurements": {"summary": "The barriers were compared with published measurements on 249 pairs, whatever face was measured and with a pair's two barriers related by its measured gap, and were 0.45 eV off for electrons and 0.53 for holes (root mean square), with the largest misses on wide gaps. Their differences between two substrates under one metal beat predicting none, though for electrons only narrowly without the gaps of over 5 eV, but those between two metals on one substrate didn't: they were 0.44 eV off against 0.38, though 70% of those measured at 0.2 eV or more had the right sign. The works were compared with those of 62 pairs, mostly from liquid drops on ceramics or glass and then raised by 28% (the median by which the solid metals' calculated surface energies exceed their liquids' measured surface tensions), and were 0.76 J/m² too high on average, most of all on nitrides, SiC and diamond, and their differences were worse than predicting none (1.04 against 0.54 J/m²). The dipole is unchecked. Where two metals' barriers were calculated to differ by 0.65 eV or more, the measured difference was typically a third of that, so a ranking of metals is the calculation's, and may not hold in real contacts. The 25 electron barriers that were calculated at 0.6 eV or less, with 1.5 eV or more for holes, were 0.5 eV too low on average. About a fifth of the library was added after this comparison: most of its magnets, ordered alloys and semimetals, every crystal of over 24 atoms, and those with Pr, Nd or a noble gas. Eleven electron barriers with those metals, seven of them Cr's, were then 0.77 eV off, or 0.43 without Cr on BN, which was 2.2 eV too low. Three more were stopped unfinished.", "properties": {"electron barrier": {"bar": "missed, with an error in a change of substrate of 0.63 eV, against a bar of 0.40 and 1.31 for predicting no change", "least_change_taken_as_resolved": "0.65 eV"}, "hole barrier": {"bar": "missed, with an error in a change of substrate of 0.80 eV, against a bar of 0.40 and 1.71 for predicting no change", "least_change_taken_as_resolved": "0.8 eV"}}, "failed": {"a barrier's change between two metals on one substrate": "an error of 0.44 eV, against a bar of 0.40 and 0.38 for predicting no change", "work of separation": "an error in a change of 1.04 J/m², against a bar of 0.45 and 0.54 for predicting no change"}}, "known_limit": "Against measurements of liquid metals on crystals with a gap, this method's works of separation did worse than predicting no change. They are those of ideal, clean faces, and can be many times the measured ones, above all on diamond, SiC and nitrides. Where a line on other endings gives only their values, their warnings weren't printed. Such an ending may have a field, charge in its bands, next to no gap or rearranged atoms, as about half of those in a test of junctions did. Our DFT code often warns that a k-mesh, which is shifted off Γ, lacks the crystal's symmetry. For 107 bulk crystals with that warning, the HSE06 gaps were within 0.1 eV of VASP's. Its effect on the slabs is untested.", "warnings": ["Nothing tests whether the two crystals would react, or whether this interface could be grown. Other faces, endings or oxygen contents can give very different values."], "substrate": {"formula": "CaTe", "space_group": "Fm-3m", "lattice_lengths_A": [6.36, 6.36, 6.36], "face": "(100)", "cells_in_the_ending": 1, "outer_planes_before_relaxing": "CaTe, CaTe at 3.2 Å", "hse06_gap_eV": 2.02, "spin_orbit_coupling_included": true, "bare_ionisation_energy_eV": 4.66, "bare_electron_affinity_eV": 2.64}, "film": {"formula": "Nb3Se4", "space_group": "P6_3/m", "lattice_lengths_A": [10.063, 10.063, 3.47], "face": "(10-10)", "cells_in_the_ending": 1, "outer_planes_before_relaxing": "Nb, Se at 0.4 Å, Se at 1.5 Å, Nb at 1.9 Å", "bare_work_function_eV": 3.54}, "fit": "3 cells of Nb₃Se₄(10-10) on 5 of CaTe(100), with [0001] along [01-3], in 101.1 Å² and 144 atoms; the film is strained by −0.1% and −3.4% in the plane and +1.6% along its normal", "values": {"electron_barrier_eV": 0.67, "hole_barrier_eV": 1.36, "work_of_separation_J_per_m2": 0.77, "shortest_distance_across_A": 2.86, "interface_dipole_eV": 0.24}, "standard_errors": {}, "definitions": {"electron_barrier_eV": "The substrate's conduction edge less the Fermi level.", "hole_barrier_eV": "The Fermi level less the substrate's valence edge.", "work_of_separation_J_per_m2": "The energy to part the interface into two relaxed slabs, with the film still strained.", "shortest_distance_across_A": "The shortest distance between an atom of the substrate and one of the film.", "interface_dipole_eV": "How far joining raises the film's levels against the substrate's, from where a common vacuum level puts them."}, "search": ["the learned potential PET-MAD, with D3's dispersion, relaxed 32 placings of 2 pairs of endings, and has a work of separation of 0.89 J/m² for this one", "CaTe ends, before relaxing and in one cell of its face, in CaTe, CaTe at 3.2 Å", "Nb₃Se₄ ends, before relaxing and in one cell of its face, in Nb, Se at 0.4 Å, Se at 1.5 Å, Nb at 1.9 Å"], "other_endings": ["in the same DFT with Nb₃Se₄ ending in Se, Se₂ at 0.5 Å, Nb at 0.9 Å, Nb₂ at 1.9 Å, which ranks 0.43 J/m² behind: electron barrier 1.96 eV, hole barrier 0.07 eV, dipole +0.36 eV and work of separation 0.34 J/m²"], "bonding": "shortest distance across 2.86 Å (Nb–Te, the film's atom first); contacts within 1.17 times their covalent radii and 0.7 Å of both atoms' shortest: Nb–Te 4.9 per nm² at 2.86–3.43 Å, Se–Ca 3.0 per nm² at 2.91–3.14 Å, Nb–Ca 3.0 per nm² at 3.22–3.39 Å", "structure": {"cell_A": [[4.497, 8.994, 0.0], [-8.994, 4.497, 0.0], [0.0, 0.0, 48.0]], "symbols": "Ca Te Ca Te Ca Te Ca Te Ca Te Ca Te Ca Te Ca Te Ca Te Ca Te Ca Te Ca Te Ca Te Ca Te Ca Te Ca Te Ca Te Ca Te Ca Te Ca Te Ca Te Ca Te Ca Te Ca Te Ca Te Ca Te Ca Te Ca Te Ca Te Ca Te Se Se Se Nb Nb Nb Nb Se Se Se Nb Se Se Nb Se Se Se Nb Nb Nb Nb Se Se Se Nb Se Se Nb Se Se Se Nb Nb Nb Nb Se Se Se Nb Se Se Nb Se Se Se Nb Nb Nb Nb Se Se Se Nb Se Se Nb Se Se Se Nb Nb Nb Nb Se Se Se Nb Se Se Nb Se Se Se Nb Nb Nb Nb Se Se Se Nb Se Se Nb", "substrate_atoms": 60, "positions_from_the_learned_potential_A": [[-2.24, 6.74, 6.93], [-4.49, 4.5, 6.76], [-4.49, 4.5, 9.97], [-2.25, 6.75, 10.02], [-2.25, 6.75, 13.17], [-4.5, 4.5, 13.17], [-4.5, 4.5, 16.35], [-2.25, 6.75, 16.35], [-2.31, 6.76, 19.43], [-4.51, 4.46, 19.63], [-4.4, 4.37, 22.92], [-2.5, 6.74, 22.46], [-2.24, 11.24, 6.93], [-4.49, 8.99, 6.76], [-4.49, 9.0, 9.97], [-2.25, 11.24, 10.02], [-2.25, 11.24, 13.17], [-4.5, 8.99, 13.17], [-4.5, 8.99, 16.35], [-2.25, 11.24, 16.35], [-2.22, 11.21, 19.56], [-4.57, 9.05, 19.55], [-4.5, 9.04, 22.67], [-2.22, 11.21, 22.8], [-6.74, 6.74, 6.93], [-8.99, 4.5, 6.76], [-8.99, 4.5, 9.97], [-6.74, 6.75, 10.02], [-6.75, 6.75, 13.17], [0.0, 0.0, 13.17], [0.0, 0.0, 16.35], [-6.75, 6.75, 16.35], [-6.73, 6.75, 19.58], [-8.96, 4.48, 19.48], [-8.65, 4.53, 22.52], [-6.84, 6.94, 23.01], [2.25, 6.74, 6.93], [0.0, 4.5, 6.76], [0.01, 4.5, 9.97], [2.25, 6.75, 10.02], [2.25, 6.75, 13.17], [0.0, 4.5, 13.17], [0.0, 4.5, 16.35], [2.25, 6.75, 16.35], [2.22, 6.8, 19.47], [0.0, 4.5, 19.45], [-0.18, 4.69, 22.44], [2.28, 6.92, 22.8], [-2.24, 2.25, 6.93], [0.0, 8.99, 6.76], [0.01, 9.0, 9.97], [-2.25, 2.25, 10.02], [-2.25, 2.25, 13.17], [0.0, 8.99, 13.17], [0.0, 8.99, 16.35], [-2.25, 2.25, 16.35], [-2.25, 2.21, 19.52], [0.0, 8.98, 19.62], [-0.22, 8.86, 22.94], [-1.98, 2.02, 22.75], [-5.39, 9.2, 41.24], [0.09, 4.59, 40.93], [-3.27, 6.27, 40.68], [-0.85, 6.94, 40.14], [-5.58, 7.42, 39.42], [2.08, 5.47, 39.29], [-2.56, 5.91, 38.15], [-0.08, 6.54, 37.75], [-3.65, 8.33, 37.81], [-7.09, 8.18, 37.44], [-5.05, 7.17, 35.82], [-2.76, 5.99, 35.42], [-5.44, 9.24, 34.33], [-3.15, 8.06, 33.94], [-1.06, 7.01, 32.41], [-4.48, 6.86, 31.93], [0.98, 4.13, 31.85], [-5.56, 9.27, 31.5], [-1.23, 5.22, 30.56], [-2.5, 7.74, 30.35], [1.84, 3.69, 29.42], [-4.71, 8.85, 29.05], [0.77, 6.1, 28.97], [-2.68, 5.96, 28.51], [-0.64, 4.89, 26.99], [1.69, 3.72, 26.59], [-0.91, 6.99, 25.52], [1.32, 5.82, 25.24], [-6.89, 6.21, 41.24], [-1.41, 1.59, 40.93], [-4.77, 3.28, 40.68], [-2.35, 3.94, 40.14], [-7.08, 4.42, 39.42], [0.58, 2.47, 39.29], [-4.06, 2.91, 38.15], [-1.58, 3.55, 37.75], [-5.15, 5.33, 37.81], [-8.59, 5.18, 37.44], [-6.55, 4.17, 35.82], [-4.26, 2.99, 35.42], [-6.94, 6.24, 34.33], [-4.64, 5.06, 33.94], [-2.56, 4.01, 32.41], [-5.98, 3.86, 31.93], [-0.52, 1.13, 31.85], [-7.06, 6.28, 31.5], [-2.73, 2.22, 30.56], [-4.0, 4.74, 30.35], [0.35, 0.69, 29.42], [-6.2, 5.84, 29.05], [-0.75, 3.1, 28.97], [-4.18, 2.96, 28.51], [-2.12, 1.94, 26.97], [0.17, 0.75, 26.45], [-2.53, 4.03, 25.52], [-0.27, 2.84, 25.08], [-3.89, 12.2, 41.24], [1.59, 7.59, 40.93], [-1.77, 9.27, 40.68], [0.65, 9.94, 40.14], [-4.08, 10.42, 39.42], [3.58, 8.47, 39.29], [-1.06, 8.91, 38.15], [1.42, 9.54, 37.75], [-2.15, 11.33, 37.81], [-5.59, 11.18, 37.44], [-3.56, 10.17, 35.82], [-1.26, 8.99, 35.42], [-3.94, 12.24, 34.33], [-1.65, 11.06, 33.94], [0.44, 10.0, 32.41], [-2.98, 9.86, 31.93], [2.48, 7.13, 31.85], [-4.06, 12.27, 31.5], [0.27, 8.22, 30.56], [-1.0, 10.73, 30.35], [3.35, 6.7, 29.41], [-3.2, 11.84, 29.05], [2.28, 9.12, 28.98], [-1.17, 8.94, 28.51], [0.96, 7.93, 27.0], [3.31, 6.76, 26.5], [0.44, 10.0, 25.57], [2.7, 8.86, 25.07]], "relaxed_positions_A": [[-2.24, 6.74, 6.93], [-4.49, 4.5, 6.76], [-4.49, 4.5, 9.97], [-2.25, 6.75, 10.02], [-2.25, 6.75, 13.17], [-4.5, 4.5, 13.17], [-4.5, 4.5, 16.35], [-2.25, 6.75, 16.35], [-2.28, 6.75, 19.43], [-4.49, 4.44, 19.6], [-4.4, 4.36, 22.97], [-2.46, 6.68, 22.43], [-2.24, 11.24, 6.93], [-4.49, 8.99, 6.76], [-4.49, 9.0, 9.97], [-2.25, 11.24, 10.02], [-2.25, 11.24, 13.17], [-4.5, 8.99, 13.17], [-4.5, 8.99, 16.35], [-2.25, 11.24, 16.35], [-2.2, 11.2, 19.57], [-4.55, 9.04, 19.52], [-4.47, 8.98, 22.64], [-2.24, 11.19, 22.78], [-6.74, 6.74, 6.93], [-8.99, 4.5, 6.76], [-8.99, 4.5, 9.97], [-6.74, 6.75, 10.02], [-6.75, 6.75, 13.17], [0.0, 0.0, 13.17], [0.0, 0.0, 16.35], [-6.75, 6.75, 16.35], [-6.7, 6.73, 19.6], [-8.96, 4.47, 19.46], [-8.65, 4.52, 22.5], [-6.76, 6.85, 22.92], [2.25, 6.74, 6.93], [0.0, 4.5, 6.76], [0.01, 4.5, 9.97], [2.25, 6.75, 10.02], [2.25, 6.75, 13.17], [0.0, 4.5, 13.17], [0.0, 4.5, 16.35], [2.25, 6.75, 16.35], [2.23, 6.79, 19.48], [0.03, 4.48, 19.44], [-0.1, 4.66, 22.46], [2.29, 6.9, 22.8], [-2.24, 2.25, 6.93], [0.0, 8.99, 6.76], [0.01, 9.0, 9.97], [-2.25, 2.25, 10.02], [-2.25, 2.25, 13.17], [0.0, 8.99, 13.17], [0.0, 8.99, 16.35], [-2.25, 2.25, 16.35], [-2.24, 2.2, 19.54], [0.02, 8.98, 19.61], [-0.26, 8.83, 23.03], [-1.95, 2.02, 22.77], [-5.4, 9.23, 41.28], [0.08, 4.62, 40.97], [-3.29, 6.3, 40.72], [-0.86, 6.97, 40.18], [-5.59, 7.45, 39.46], [2.07, 5.5, 39.33], [-2.57, 5.94, 38.19], [-0.09, 6.58, 37.79], [-3.66, 8.36, 37.85], [-7.1, 8.21, 37.48], [-5.07, 7.2, 35.86], [-2.77, 6.02, 35.46], [-5.46, 9.27, 34.37], [-3.16, 8.09, 33.98], [-1.07, 7.04, 32.45], [-4.49, 6.89, 31.97], [0.97, 4.16, 31.89], [-5.58, 9.31, 31.54], [-1.24, 5.25, 30.6], [-2.51, 7.77, 30.38], [1.82, 3.72, 29.45], [-4.73, 8.87, 29.08], [0.73, 6.13, 29.0], [-2.7, 5.99, 28.55], [-0.68, 4.93, 26.94], [1.64, 3.75, 26.58], [-0.97, 7.07, 25.54], [1.3, 5.89, 25.28], [-6.9, 6.24, 41.28], [-1.42, 1.62, 40.97], [-4.79, 3.31, 40.72], [-2.36, 3.97, 40.18], [-7.09, 4.46, 39.46], [0.57, 2.5, 39.33], [-4.07, 2.94, 38.19], [-1.59, 3.58, 37.79], [-5.16, 5.37, 37.85], [-8.6, 5.21, 37.48], [-6.57, 4.2, 35.86], [-4.27, 3.02, 35.46], [-6.95, 6.27, 34.37], [-4.66, 5.09, 33.98], [-2.57, 4.04, 32.45], [-5.99, 3.9, 31.97], [-0.53, 1.16, 31.89], [-7.08, 6.31, 31.54], [-2.74, 2.25, 30.6], [-4.01, 4.77, 30.38], [0.33, 0.72, 29.46], [-6.22, 5.87, 29.08], [-0.76, 3.14, 28.99], [-4.19, 2.99, 28.55], [-2.13, 2.0, 26.97], [0.17, 0.74, 26.45], [-2.62, 4.06, 25.52], [-0.35, 2.87, 25.13], [-3.91, 12.23, 41.28], [1.58, 7.62, 40.97], [-1.79, 9.3, 40.72], [0.64, 9.97, 40.18], [-4.09, 10.45, 39.46], [3.57, 8.5, 39.33], [-1.07, 8.94, 38.19], [1.41, 9.57, 37.79], [-2.17, 11.36, 37.85], [-5.6, 11.21, 37.48], [-3.57, 10.2, 35.86], [-1.27, 9.02, 35.46], [-3.96, 12.27, 34.37], [-1.66, 11.09, 33.98], [0.43, 10.04, 32.45], [-2.99, 9.89, 31.97], [2.46, 7.16, 31.89], [-4.08, 12.3, 31.54], [0.25, 8.25, 30.6], [-1.01, 10.77, 30.38], [3.32, 6.73, 29.46], [-3.22, 11.87, 29.09], [2.26, 9.15, 29.01], [-1.19, 8.98, 28.55], [0.93, 7.96, 27.01], [3.27, 6.77, 26.6], [0.45, 10.03, 25.58], [2.71, 8.82, 25.12]], "largest_force_eV_per_A": 0.058}, "run_times": ["structure search with the learned potential PET-MAD and D3 (144 atoms): 187 s on 16 vCPUs (Intel Xeon).", "r²SCAN+rVV10 potentials and edges of a bulk crystal in our DFT code (2 atoms): 4 s on 16 vCPUs (AMD EPYC).", "HSE06 band edges of a bulk crystal in our DFT code (2 atoms): 4 s on 16 vCPUs (AMD EPYC).", "r²SCAN+rVV10 relaxation of a slab in our DFT code, 5 runs (60 to 144 atoms): 103 to 540 s each on 16 vCPUs (AMD EPYC, Intel Xeon).", "r²SCAN+rVV10 single point of a slab in our DFT code, 2 runs (144 atoms): 377 to 977 s each on 60 vCPUs (AMD EPYC).", "r²SCAN+rVV10 single point of a slab in our DFT code, 3 runs (60 to 84 atoms): 96 to 113 s each on 16 vCPUs (AMD EPYC)."]}